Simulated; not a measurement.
{"series": "Thermal ALD from TiCl4 and AlCl3 and then H2", "what_changes": "the film or its face", "about": "These values are gathered from the members' own records, and the series may have further members that aren't given here. A pair of members is compared in the methods that have both. The methods disagree on it if two put it in opposite orders, each by more than any stated margin, and it's otherwise too close to tell if one is within that margin. Signs are counted likewise. A percentage is null where the mean size is within the margin. Agreement between methods doesn't show that they're right.", "quantities": [{"quantity": "the width of the film's window of self-limited growth up to 400 °C, in K (25 for each temperature in it)", "methods_and_checks": ["Our own mean-field simulations of thermal ALD on one face of the film, every 25 °C from 50 to 650 °C, with rate constants from plane-wave DFT: rev-vdW-DF2's structures and vibrations, and each functional's single points. Doses are 10 Pa of the precursor for 2 s and 100 Pa of each co-reactant for 10 s. optB88-vdW is close kin to rev-vdW-DF2, and RPBE has no dispersion, which can give a molecule a false barrier to landing. The model has only the film's own surface and buries free carbon only where a quantity says so, so it can miss the decomposition that ends a real window. It assumes that by-products never return, so that an uphill cycle can run, that a dose of Si or B limits itself, and that just one layer of a compound film can react in a cycle, and mixes freely. It also assumes that H and a co-reactant's own species don't crowd the precursor's, though in DFT's layers they do. Many windows rest on that, so a note gives rev-vdW-DF2's value with shared crowding where it differs. Each cycle has its own list of steps, whose choice can change a carbon-bearing precursor's growth hundreds of times, and decide whether there is any. A full layer can jam, since a step's products need their whole size in it, which can give a false lack of growth. Growth can be very sensitive to those sizes: making one residue 7% smaller cut one cycle's a hundredfold, and giving fragments that differ only in H their own sizes, in place of one, moved some onsets by over 200 K, in several functionals alike. Growth counts as the film's where it's near its composition, the precursor doesn't go on depositing with its residues, and no one foreign solid stays favoured, with over one atom a nm² of its foreign elements on the face, through all the doses (in unlimited growth, the precursor's) of the last cycle, or of most of the last ones where they swing. One usually is after some dose, so a real film may be impure. Growth doesn't count as self-limited where a longer dose of the precursor, or of a co-reactant with Al or Zn, was found to raise the deposit steeply, to several layers. All four functionals put every checked deposition from a halide, a carbonyl or RuO4 too far uphill, by about half of its enthalpy's mean size, so a lack of growth, or etching, may be false even where they agree. This model missed our pass mark against published processes (70% of each outcome right, and temperatures within 50 K, better than guessing their median and 75% in order). So did an earlier version, whose cases guided its changes. It ran at its own doses, on flat faces, and is fitted to no case, but wasn't built blind to any. Growth counted, self-limited or not, at any temperature that the paper tried, unless one foreign solid stayed favoured. The figures are rev-vdW-DF2's. Its new cases are too few for a pass. Of 6 processes that grew the metal, it grew it in 3, but all of those are just old cases with one more dose. In 6 that grew an oxide or a nitride, it grew no metal, but nothing else either. For 7 precursors, its temperatures of decomposition were a mean 219 K from the published ones (42% of the absolute temperature; +162 K with its sign), or 120 K (23%; +40 K) if their carbon can become graphite, against 85 K for guessing their median. Many of the published ones are only upper bounds, and one is disputed. On the old cases, which are no test of the changes, it grew the metal in 19 of the 24 that did (RPBE in 4, and rev-vdW-DF2 in 2 if every adsorbate crowds every other), and wrongly in 3 of the 11 that didn't. It was off by 78 K (16%; +58 K) in 18 lowest reported temperatures of growth, against 47 K for guessing, and by 267 K (50%; +255 K) in 8 of decomposition, or 126 K (24%; +37 K) with graphite, against 86 K. Temperatures outside 50 to 650 °C count as those ends, and without graphite 9 of the 15 precursors didn't decompose below 650 °C. Most of the processes that grew the metal burn the ligands of Ru, Rh or Ir, and none confirms the model's growth from a chloride, or of a silicide or an aluminide. The model also missed our pass mark on published processes for Co, Cu, Ni, Pt, W and four nitrides, with no silicide or aluminide among them. They were listed beforehand, but the model was then changed after runs on closely related cycles, and a few weren't calculated. In rev-vdW-DF2 it grew the metal in 13 of 15 that did (7 if every adsorbate crowds every other, and 4 in RPBE), though two of those were only a Cu precursor's own decomposition. The count stayed at 13 until more of nitrogen's steps were added, which made it 14, but that came after these results had been seen, so the gain is no test. It grew the metal in just 2 of 12 more that had been set aside as poorer tests. It grew a conducting nitride in 2 of 10 that did, and only from 450 °C. Of 28 that gave an oxide, another nitride or nothing, it wrongly grew the conductor in 11 (4 with that crowding), and nothing in 14. With O₂ or O₃ as the only co-reactant, all 12 processes of Co, Cu, Ni and W really gave oxides, but it gave the metal in 7. It was off by a mean 122 K (23% of the absolute temperature; +89 K with its sign) in 11 lowest reported temperatures of growth, most of all on the nitrides, against 79 K for guessing their median. In 11 temperatures of decomposition, many only bounds and none on Cu or Ni, it was off by 264 K (51%; +264 K), or 135 K (26%; +84 K) with graphite, against 66 K. Those figures count as 650 °C the 2 that didn't grow below that, and the 7 that didn't decompose (1 with graphite)."], "members": [{"member": "Al₃Ti(110)", "note": "TiCl3 leaves as fast as its vapour pressure in the model allows at 175 to 200 °C in rev-vdW-DF2; 200 to 275 °C in r²SCAN+rVV10; 225 to 300 °C in optB88-vdW. That rate is an upper bound, and the pressure can be several powers of ten off, so any etching, onset or end of growth there is unsure. In rev-vdW-DF2 at 275 to 400 °C a dose converts or removes nearly all of the main solid in the one layer within reach, so with a deeper reach it might go on. Near or below the simulated amounts of Cl*, DFT's layers rebuild the face or react, so their saturation is unsure, and a real face may go on reacting.", "rev-vdW-DF2": 0.0, "r²SCAN+rVV10": 0.0, "optB88-vdW": 0.0, "RPBE": 0.0}, {"member": "γ-TiAl(110)", "note": "TiCl3 leaves as fast as its vapour pressure in the model allows at 175 to 200 °C in rev-vdW-DF2; 200 to 275 °C in r²SCAN+rVV10; 225 to 300 °C in optB88-vdW. That rate is an upper bound, and the pressure can be several powers of ten off, so any etching, onset or end of growth there is unsure. In rev-vdW-DF2 at 275 to 400 °C a dose converts or removes nearly all of the main solid in the one layer within reach, so with a deeper reach it might go on. Near or below the simulated amounts of Cl*, DFT's layers rebuild the face or react, so their saturation is unsure, and a real face may go on reacting.", "rev-vdW-DF2": 0.0, "r²SCAN+rVV10": 0.0, "optB88-vdW": 0.0, "RPBE": 0.0}], "agreement": {"margin": 25.0, "all methods but RPBE": {"on_each_member's_sign": {"agree": 0, "disagree": 0, "too_close_to_tell": 2}, "on_each_pair's_order": {"agree": 0, "disagree": 0, "too_close_to_tell": 1}}, "all methods": {"on_each_member's_sign": {"agree": 0, "disagree": 0, "too_close_to_tell": 2}, "on_each_pair's_order": {"agree": 0, "disagree": 0, "too_close_to_tell": 1}}, "r²SCAN+rVV10 against rev-vdW-DF2": {"on_each_member's_sign": {"agree": 0, "disagree": 0, "too_close_to_tell": 2}, "on_each_pair's_order": {"agree": 0, "disagree": 0, "too_close_to_tell": 1}, "mean_difference": 0.0, "mean_absolute_difference_as_percent_of_the_mean_size": null, "mean_absolute_difference_in_changes_between_members_as_percent_of_their_mean_size": null}, "optB88-vdW against rev-vdW-DF2": {"on_each_member's_sign": {"agree": 0, "disagree": 0, "too_close_to_tell": 2}, "on_each_pair's_order": {"agree": 0, "disagree": 0, "too_close_to_tell": 1}, "mean_difference": 0.0, "mean_absolute_difference_as_percent_of_the_mean_size": null, "mean_absolute_difference_in_changes_between_members_as_percent_of_their_mean_size": null}, "RPBE against rev-vdW-DF2": {"on_each_member's_sign": {"agree": 0, "disagree": 0, "too_close_to_tell": 2}, "on_each_pair's_order": {"agree": 0, "disagree": 0, "too_close_to_tell": 1}, "mean_difference": 0.0, "mean_absolute_difference_as_percent_of_the_mean_size": null, "mean_absolute_difference_in_changes_between_members_as_percent_of_their_mean_size": null}}}]}